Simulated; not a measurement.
{"formula": "ScRu6Ge6", "space_group": "P6/mmm", "property": "magnetic ground state among collinear orders", "method": {"name": "r²SCAN", "program": "dft", "known_error": "On metals with no moment on V to Ni or in an f shell in our tests, it told rightly whether a magnet has a net moment or is an antiferromagnet in 4 of 7, gave moments to 7 of 18 that have no magnetic order, and made weak magnets' moments several times too large. Its competing phases and elements may have used any of our builds. Put on one zero, their energies agreed within 0.13 meV per atom in nine of ten, but about one magnetic run in fifty ended in another state."}, "notes": ["The moments are spins alone, and a site's is that within a sphere whose radius is about 0.4 of its atom's shortest bond.", "r²SCAN can give a metal moments that are too large, or that the real one lacks, and can choose the wrong order."], "caution": "Some of these results are doubtful; see the notes after them.", "values": {"magnetic_order": "antiferromagnetic", "kind_of_order_is_decided_in_this_method": false, "net_moment_μB_per_formula_unit": 0.0, "site_moments_μB": {"Ru": [0.49, -0.49]}, "list_of_orders": [{"order": "the ground state's order (spins opposed in none of the Ru–Ru pairs at 3.93 Å, all at 3.94 Å, none at 4.70 Å and half at 4.78 Å)", "energy_meV_per_magnetic_atom": -3.6}, {"order": "spins opposed in all of the Ru–Ru pairs at 3.93 Å, none at 3.94 Å, none at 4.70 Å and half at 4.78 Å", "energy_meV_per_magnetic_atom": -2.7}, {"order": "spins opposed in all of the Ru–Ru pairs at 3.93 Å, all at 3.94 Å, none at 4.70 Å and all at 4.78 Å", "energy_meV_per_magnetic_atom": -1.4}, {"order": "parallel spins", "energy_meV_per_magnetic_atom": 0}]}, "structure": {"cell": {"a": 5.433, "c": 7.858}, "sites": [["Sc", "1a", 0, 0, 0], ["Ru", "6i", 0.5, 0, 0.2497], ["Ge", "2c", "1/3", "2/3", 0], ["Ge", "2d", "1/3", "2/3", 0.5], ["Ge", "2e", 0, 0, 0.3425]], "relaxed_in": "r²SCAN", "starting_structure": "a guess, made by putting other elements into another crystal's structure, and relaxing or resizing it with learned potentials"}, "ground_state": {"method": "r²SCAN", "program": "dft", "energy_above_hull_meV_per_atom": 169}, "notes_on_the_results": {"notes": ["By their coarse meshes of k-points, the list's energies can be several meV off.", "The magnetic order is undecided, since the lowest states are too close to rank with confidence. One of them has a net moment of 3.3 μB per formula unit, and the values are for another. Spins are parallel out to 2.72 Å, and opposed in half of the Ru–Ru pairs at 3.93 Å and in none at 4.71 Å. The spins form (001) layers 3.9 Å apart, two up and two down.", "This is the lowest state found from 17 collinear starts. The list's distances and energies, per Ru, are from rougher runs with fewer k-points, on the structure relaxed from parallel spins. With the two compared states relaxed and with the full k-points, this state lies 2.9 meV per Ru below parallel spins. The list leaves out further states, from +17.7 up.", "The ground state leaves out spin–orbit coupling, which is strong on Ru, and can change or remove the moments, and with them the order and any gap."]}}